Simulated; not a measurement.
{"property": "nucleation of a metal on a surface: a small cluster, flat against heaped", "metal": "Ti", "atoms": 6, "substrate": "bare TiN(100)", "series": ["Ti clusters on bare TiN(100), by the number of atoms", "Clusters of 6 atoms on bare TiN(100), by the metal", "Clusters of 6 Ti atoms, by the substrate"], "slab": "The slab was cut from the bulk crystal, with 4 atomic layers. The lowest 2 are held at the bulk's places. Its cell has 104 atoms. ", "method": "Plane-wave PAW DFT, with a dipole correction, a 3×3 k-mesh and 0.15 eV of Gaussian smearing, from which the energies are extrapolated to none. r²SCAN+rVV10 (cutoff 510 eV) chose the structures. RPBE (510 eV) and PBEsol (510 eV) relaxed those again wherever they give a value, with no wider search. All are on r²SCAN+rVV10's lattice. In the DFT code each final energy had a search for lower electronic states with collinear spins, which doesn't try every magnetic order. There is no spin–orbit, zero-point or thermal term, and no vibrations were calculated. The free atom is in each method's lowest state, which needn't be the real atom's.", "search": "The learned potentials PET-MAD-S v1.6.0 and PET-OMat-S v1.0.0 (with D3) and a third one relaxed 490 random, grown and altered starts, and any that split or came within 4.3 Å of its periodic image was dropped. r²SCAN+rVV10 at 450 eV on a 2×2 k-mesh shifted off Γ began to relax 21 of their low structures, and went on with 4, of which 2 had the full settings. A potential also chose some of the relaxations' steps, but every structure here ends on DFT's own forces (at most 0.06 eV/Å, or 0.08 in the other relaxed methods).", "definitions": "A cluster is heaped if an atom sits on top of others, or stands over 1.2 Å above one and clearly further from the slab, so an upright one counts. Any other is called flat, and can be tilted, puckered or even three-dimensional. Either may be a saddle. One under which a bond of the slab has parted counts apart, as reacted. Reactions, alloying and defects weren't searched for. But for their difference, the energies are of the lower of flat and heaped, and a positive binding is a gain.", "known_errors": "This method missed our own marks against measurements. In r²SCAN+rVV10, dimers' binding on metals had a median error of 47% (0.09 eV; always guessing the measured median gives 34%), too strong in 6 of 14, with the right sign in 10 of 11 changes over 0.1 eV. Lone atoms' binding, nearly all on metals, had a median error of 26% (0.53 eV; always guessing the measured median gives 15%), too strong in 21 of 26, with the right sign in 48 of 62 changes over 0.1 eV. Whether the flat cluster of six is the lower gave the observed wetting in 50 of 59 pairs, and wrongly said 'wets' in 9 and 'does not wet' in 0, while guessing that metals alone are wetted gets 50. No nitride, silica or passivated face was among these. A search of twice the effort from another seed, on 25 random pairs of this sort, ended over 0.1 eV lower for 8 of 129 structures and as much higher for 1 (by at most 1.2 eV, or 11% of that one's binding against free atoms). It found 6 forms that the first hadn't, and missed 3. With a denser mesh (and a metal one layer thicker) or a wider sheet, the binding per atom of 12 clusters of four against free atoms moved by at most 0.09 eV (2%). Heaped less flat moved by at most 0.11 eV (10% of its mean size), but for one case whose new search missed the lowest heap, by 2.0 eV.", "doubts": ["Some of these results are doubtful; see the notes after them."], "energies_eV": {"heaped less flat, for the whole cluster (positive if flat is lower)": {"r²SCAN+rVV10": 0.96, "RPBE": 0.89, "PBEsol": 1.08}, "binding per atom, against lone adatoms": {"r²SCAN+rVV10": 1.37, "RPBE": 1.42, "PBEsol": 1.57}, "binding of the last atom, against a lone adatom": {"r²SCAN+rVV10": 1.96, "RPBE": 2.05, "PBEsol": 2.31}, "energy per atom over the bulk metal": {"r²SCAN+rVV10": 0.8, "RPBE": 0.94, "PBEsol": 0.81}, "binding per atom, against free atoms": {"r²SCAN+rVV10": 4.08, "RPBE": 3.88, "PBEsol": 5.02}, "binding against two clusters, of 4 and 2 atoms": {"r²SCAN+rVV10": 1.95, "RPBE": 1.87, "PBEsol": 2.01}, "binding against two clusters, of 3 and 3 atoms": {"r²SCAN+rVV10": 2.95, "RPBE": 2.91, "PBEsol": 3.2}}, "agreement_on_the_sign": {"heaped less flat, for the whole cluster (positive if flat is lower)": "all 3 methods agree", "binding per atom, against lone adatoms": "all 3 methods agree"}, "changes_of_form": ["The methods' values for the flat cluster are of unlike magnetic states, whose atoms' moments sum to 8.0 μB in r²SCAN+rVV10, 0.0 μB in RPBE and 0.0 μB in PBEsol."], "structures_in_r²SCAN+rVV10": {"surface_cell_ang": [[10.77, 0.0], [0.0, 10.77]], "flat": {"shape": "planar", "raised_atoms": 0, "distances_between_neighbours_ang": [2.67, 2.71, 2.72, 2.85, 2.87, 2.88, 2.89], "each_atom's_nearest_in_the_slab_ang": ["N 1.99", "N 1.95", "N 1.95", "N 1.99", "N 1.95", "N 1.95"], "heights_over_the_clean_slab's_highest_atom_but_H_ang": [1.92, 1.92, 1.94, 1.93, 1.94, 1.93], "largest_move_of_a_slab_atom_but_H_ang": 0.14, "bader_charge_e": 2.37, "atoms'_Hirshfeld_moments_muB": [1.3, 1.4, 1.3, 1.3, 1.3, 1.4], "moment_of_the_cell_muB": 9.0, "work_function_eV": 3.19, "binding_within_the_cluster_lifted_off_and_frozen_eV": 8.72, "binding_of_that_frozen_cluster_to_the_slab_eV": 15.75, "distance_to_its_periodic_image_ang": 4.6, "atoms_from_its_middle_ang": ["Ti -0.76 -1.11 0.00", "Ti -1.64 2.72 -0.01", "Ti -3.15 0.45 0.01", "Ti 0.74 1.10 0.00", "Ti 3.16 -0.46 0.01", "Ti 1.64 -2.70 0.00"], "nearest_slab_atoms_ang": ["N -1.66 2.91 -1.95", "N 3.33 -0.41 -1.94", "N -3.33 0.40 -1.93", "N 1.66 -2.91 -1.95", "N -0.84 -1.26 -1.98", "N 0.84 1.26 -1.98", "Ti 1.25 -0.83 -2.04", "Ti -1.25 0.83 -2.04", "Ti 3.81 -2.55 -1.99", "Ti -3.81 2.55 -1.99", "Ti 0.46 3.38 -2.00", "Ti -0.46 -3.39 -2.00", "Ti 2.94 1.75 -2.00", "Ti -2.95 -1.76 -2.00", "Ti 5.38 0.00 -2.01", "Ti -2.10 5.00 -2.02", "Ti 2.09 -5.00 -2.02"]}, "heaped": {"shape": "three-dimensional", "raised_atoms": 1, "distances_between_neighbours_ang": [2.34, 2.44, 2.49, 2.52, 2.6, 3.07, 3.07, 3.09, 3.11], "each_atom's_nearest_in_the_slab_ang": ["Ti 3.01", "N 1.94", "N 1.97", "N 1.94", "N 1.95", "N 1.97"], "heights_over_the_clean_slab's_highest_atom_but_H_ang": [3.03, 1.93, 1.95, 1.93, 1.89, 1.97], "largest_move_of_a_slab_atom_but_H_ang": 0.18, "bader_charge_e": 1.88, "atoms'_Hirshfeld_moments_muB": [0.8, -0.7, 0.0, 0.2, -0.5, -1.3], "moment_of_the_cell_muB": -2.6, "work_function_eV": 3.4, "binding_within_the_cluster_lifted_off_and_frozen_eV": 10.02, "binding_of_that_frozen_cluster_to_the_slab_eV": 13.49, "distance_to_its_periodic_image_ang": 4.5, "atoms_from_its_middle_ang": ["Ti -0.70 0.14 0.92", "Ti -1.14 2.33 -0.19", "Ti -0.27 -1.89 -0.17", "Ti -2.85 -0.23 -0.18", "Ti 1.48 0.65 -0.23", "Ti 3.48 -1.00 -0.15"], "nearest_slab_atoms_ang": ["N -2.81 -0.20 -2.13", "N -1.14 2.31 -2.13", "N 1.36 0.65 -2.17", "N -0.30 -1.87 -2.14", "N 3.84 -1.02 -2.09", "Ti 1.80 -1.52 -2.21", "Ti 3.49 1.14 -2.20", "Ti -0.72 0.22 -2.10", "Ti -4.89 -0.62 -2.20", "Ti -1.57 4.43 -2.23", "Ti -2.43 -2.37 -2.19", "Ti 0.13 -3.99 -2.23", "Ti 0.99 2.82 -2.20", "Ti -3.30 1.96 -2.20", "Ti 4.28 -3.16 -2.23"]}}, "lone_adatom": {"binding_against_the_free_atom_eV": {"r²SCAN+rVV10": 2.71, "RPBE": 2.46, "PBEsol": 3.44}, "in_r²SCAN+rVV10": {"each_atom's_nearest_in_the_slab_ang": ["N 1.90"], "heights_over_the_clean_slab's_highest_atom_but_H_ang": [1.88], "largest_move_of_a_slab_atom_but_H_ang": 0.11, "bader_charge_e": 0.38, "atoms'_Hirshfeld_moments_muB": [1.3], "moment_of_the_cell_muB": 1.8, "work_function_eV": 2.78}}, "free_atom's_unpaired_electrons": {"r²SCAN+rVV10": 4.0, "RPBE": 3.7, "PBEsol": 4.0}, "bulk_metal_cohesive_energy_eV": {"r²SCAN+rVV10": 4.88, "RPBE": 4.81, "PBEsol": 5.82}, "clean_slab_in_r²SCAN+rVV10": {"work_function_eV": 2.77}, "other_runs": "Those of the lone adatom, the clean slab and the other references are in this pair's record of two atoms, and each smaller cluster's in its own.", "notes_on_the_results": {"doubts": ["With 6 Ti a learned potential gave a lower structure that came too near its periodic image, such as an endless chain, so a larger cell may hold a lower and longer shape."]}, "run_times": ["relaxations with a learned potential, and not DFT, 5 runs (110 atoms): 1 to 26 s each on one shared H100.", "search for a cluster's structures on the learned potential PET-MAD-S v1.6.0 (110 atoms): 435 s on 8 vCPUs (Intel Xeon).", "search for a cluster's structures on the learned potential PET-OMat-S v1.0.0 (110 atoms): 299 s on 8 vCPUs (Intel Xeon).", "r²SCAN+rVV10 points of a first look at a cluster, in the DFT code, 11 runs (110 atoms): 208 to 606 s each on 16 vCPUs (AMD EPYC, Intel Xeon).", "r²SCAN+rVV10 points of a first look at a cluster (first steps chosen on PET-MAD-S v1.6.0, corrected to them), in the DFT code, 4 runs (110 atoms): 246 to 505 s each on 16 vCPUs (AMD EPYC, Intel Xeon).", "r²SCAN+rVV10 points of a first look at a cluster (first steps chosen on PET-OMat-S v1.0.0, corrected to them), in the DFT code, 6 runs (110 atoms): 236 to 790 s each on 16 vCPUs (Intel Xeon).", "r²SCAN+rVV10 points that relax a cluster (first steps chosen on PET-OMat-S v1.0.0, corrected to them), in the DFT code (110 atoms): 489 s on 16 vCPUs (AMD EPYC).", "r²SCAN+rVV10 points that relax a cluster, in the DFT code (110 atoms): 285 s on 16 vCPUs (Intel Xeon).", "r²SCAN+rVV10 points that relax a cluster, with the search for lower states (first steps chosen on PET-OMat-S v1.0.0, corrected to them), in the DFT code, 2 runs (110 atoms): 1,557 to 5,355 s each on 32 vCPUs (AMD EPYC, Intel Xeon).", "RPBE points that relax a cluster, with the search for lower states (first steps chosen on PET-OMat-S v1.0.0, corrected to them), in the DFT code, 2 runs (110 atoms): 827 to 1,923 s each on 32 vCPUs (Intel Xeon).", "PBEsol points that relax a cluster, with the search for lower states (first steps chosen on PET-OMat-S v1.0.0, corrected to them), in the DFT code, 2 runs (110 atoms): 711 to 1,844 s each on 32 vCPUs (AMD EPYC, Intel Xeon).", "r²SCAN+rVV10 single points of a cluster lifted off its slab, with the search for lower states, in the DFT code, 2 runs (6 atoms): 985 to 1,842 s each on 8 vCPUs (AMD EPYC, Intel Xeon)."]}